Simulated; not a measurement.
{"formula": "MgTa6C3S6", "space_group": "C2/m", "property": "Bader charges", "method": {"name": "r²SCAN, with Bader's analysis of the density", "program": "our DFT code", "known_error": "In our tests on over 100 crystals, our DFT code's and VASP's mean charges of an element differed by 0.01 e in the median, and by about 0.3 e at most, in perchlorates, where our DFT code's match a calculation with all the electrons."}, "notes": ["A Bader charge is not an oxidation state: in a salt it's usually smaller, and in an alloy it also counts how the atoms share the space.", "Our own script averages the atoms' charges, and gives any maximum of the density on a bond between two like atoms of a non-metal or metalloid to those atoms.", "Electrons between the atoms, as in an electride, count as an atom's unless the density has a maximum there.", "The values leave out spin–orbit coupling."], "values": {"mean_charges_e": {"Mg": 1.71, "Ta": 1.88, "C": -2.05, "S": -1.14}, "mean_basin_volumes_Å3": {"Mg": 5.6, "Ta": 11.6, "C": 11.8, "S": 24.0}}, "structure": {"cell": {"a": 5.751, "b": 9.971, "c": 9.093, "beta": 102.18}, "sites": [["Mg", "2a", 0, 0, 0], ["Ta", "4i", 0.1245, 0, 0.3749], ["Ta", "8j", 0.1238, 0.3334, 0.3721], ["C", "2d", 0, 0.5, 0.5], ["C", "4h", 0, 0.1678, 0.5], ["S", "4i", 0.2721, 0, 0.8113], ["S", "8j", 0.2303, 0.1674, 0.1892]], "relaxed_in": "r²SCAN", "starting_structure": "a guess, made by putting other elements into another crystal's structure, and relaxing or resizing it with learned potentials"}, "ground_state": {"method": "r²SCAN", "program": "our DFT code", "energy_above_hull_meV_per_atom": 0, "magnetic_order": "none"}, "run_times": {"this_property": ["Our DFT code, r²SCAN single point with Bader charges (16 atoms, 405 k-points): 27 s on 16 vCPUs (AMD EPYC)."]}}